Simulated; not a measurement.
{"title": "Electromigration barriers: the Si vacancy in VSi2", "crystal": {"formula": "VSi2", "structure": "C40", "space group": "P6_222 (180)", "r²SCAN conventional cell's edges in Å, and its angles": [4.53, 4.53, 6.326, 90.0, 90.0, 120.0]}, "method": "Plane-wave PAW DFT in our DFT code, in a periodic cell of 162 sites, at the perfect crystal's lattice at 0 K, with no spin–orbit coupling or zero-point energy. The learned potential PET-MAD proposed the starting structures, and gives none of the values. Structures and vibrations are r²SCAN's, without spin, with 0.25 eV of Gaussian smearing and k-points about 0.25 Å⁻¹ apart. Energies are single points on an interpolated mesh that is three times as fine, extrapolated from 0.15 eV of smearing to none, each with a search for lower electronic and magnetic states at 0.27 Å⁻¹. PBEsol and RPBE take those structures, scaled to their own volumes of the crystal. The smooth cutoff's middle is 390 eV in r²SCAN and 360 eV in the others. Each energy is corrected to zero pressure, by r²SCAN's stress and bulk modulus.", "lab_check": "This method missed its lab check. The main method differed from the measured values of 12 energies of vacancies' formation and migration by 12% on average; 5 elements' activation energies of self-diffusion by 3% on average; 5 elements' diffusion coefficients at high temperatures by a factor of 6.9 on average (all too low); 7 tracers' activation energies in compounds by 27% on average (5 too high); and 4 tracers' diffusion coefficients in compounds by a factor of 110 on average (all too low). Those are in Al, Co, Cu, Mo, MoSi2, Ni2Si, Ni3Al, NiAl, TiAl and W, and we found no firm value for Ru, Rh or Ir. Only the compounds' tracers were outside our limits. Compounds were taken as exactly stoichiometric, though a slight excess of one element can move their energies by more than these misses.", "our_tests": "In r²SCAN, in five or six crystals of high symmetry, cells of over twice the size moved 24 single defects' formation energies by 2% on average (0.13 eV at most), and 10 vacancies' barriers by 2% (0.08 eV). One of those cells' 9 searches for an interstitial missed its lowest form, by 0.2 eV. Denser k-points moved such energies by under 1% on average, and prefactors by up to threefold. A second search, on another potential, repeated 20 of 20 defects' barriers, and VASP's single points differed on 13 by under 1% on average (0.04 eV at most). A search can still miss a lower form or route. ", "about": "As this defect travels it carries 1 Si atom the other way. A migration barrier is the highest saddle of the lowest route found on which the defect advances without end, over the lowest form that has the same atoms, which needn't lie on that route. How much it carries depends on its number too, so the activation energy adds its formation energy, with atoms taken from or given to the bulk. That is an effective energy at 300 °C, with the chemical potentials that the bulk's single defects set at the exact composition. Rates are from classical harmonic transition-state theory, with the forms in equilibrium with each other, and are poor for barriers under about 0.15 eV. All methods use r²SCAN's vibrations of all the free atoms, in which any mode under 1.0 THz counts as that, but for a saddle's unstable one. Diffusion is that of a walk on the listed hops. A hop with no prefactor of its own takes that of r²SCAN's limiting one, and a form with no vibrations of its own takes the entropy of r²SCAN's lowest. The walk's count of parallel paths can be threefold off. The temperatures stand for a working chip, an accelerated test and the hottest step in making its wiring, at zero pressure. The current's force isn't calculated here. Lengths are in Å, volumes in Å³, charges in e and moments in μB. Directions have three indices. Bader charges are rough, and are left out where the program found their basins unstable.", "search": {"about": "The potential tried hops of near atoms of either element into an empty site, and of two in a chain where one alone fell back. The defect had to stay within about 5 Å across, with at most three further misplaced atoms or empty sites. It sought no saddle over 7 eV. r²SCAN screened the likely hops by single points, and refined the lowest routes by climbing-image elastic bands.", "on the potential": {"forms": 21, "elastic bands": 13}, "in r²SCAN": {"single points": 5, "relaxations": 1, "elastic bands": 2}}, "effective formation energy of its lowest form, eV": {"r²SCAN": 2.16, "PBEsol": 2.21, "RPBE": 1.92, "spread": "0.29 eV, or 14% of their mean size"}, "supercell": [[0.0, 0.0, 12.6521], [13.5893, 0.0, 0.0], [-6.7947, 11.7687, 0.0]], "perfect crystal, in r²SCAN": {"Si": {"mean Bader charge": -0.44, "mean Bader volume": 13.9}, "V": {"mean Bader charge": 0.87, "mean Bader volume": 9.7}}, "forms, with energies over each method's lowest": [{"form": 1, "energy, eV": {"r²SCAN": 0.0, "PBEsol": 0.0, "RPBE": 0.0}, "in r²SCAN": {"parts": [{"part": "Si vacancy", "neighbours": {"Si": "2 at 2.33, 1 at 2.43, 2 at 2.49, 2 at 3.02", "V": "2 at 2.55, 2 at 2.66, 1 at 2.72"}, "neighbours in the perfect cell": {"Si": "2 at 2.46, 1 at 2.55, 2 at 2.65, 2 at 3.06", "V": "2 at 2.49, 2 at 2.60, 1 at 2.65"}, "neighbours' mean Bader charges": {"Si": -0.44, "V": 0.87}}], "structure": {"elements, in order": "Si107V54", "positions": [[-1.1699, 3.2866, 5.2797], [1.2184, 3.2425, 1.1685], [0.1275, 1.3712, 3.1627], [3.3806, 0.6757, 5.2512], [1.1491, 0.6755, 1.0747], [2.2649, 2.6449, 9.4891], [-1.1544, 3.2813, 11.6031], [1.1574, 3.2912, 7.3905], [-0.0015, 1.278, 9.4922], [3.4188, 0.6375, 11.5889], [1.111, 0.6375, 7.3894], [0.0068, 6.5621, 3.1666], [-3.4262, 7.2079, 5.2698], [-1.1039, 7.2056, 1.0567], [-2.2669, 5.1931, 3.1567], [1.1611, 4.5276, 5.245], [-1.1423, 4.5584, 1.0472], [0.0033, 6.5651, 9.4886], [-3.4224, 7.2084, 11.5972], [-1.1067, 7.2095, 7.3799], [-2.2646, 5.2011, 9.4899], [1.1574, 4.5351, 11.6426], [-1.1567, 4.5656, 7.383], [-2.262, 10.5131, 3.156], [-5.6952, 11.1359, 5.2768], [-3.3643, 11.136, 1.0492], [-4.5298, 9.1079, 3.1629], [-1.1062, 8.4877, 5.2677], [-3.416, 8.4857, 1.0531], [-2.2644, 10.4914, 9.4874], [-5.691, 11.1403, 11.6089], [-3.3686, 11.1402, 7.3692], [-4.5297, 9.1251, 9.489], [-1.1042, 8.4833, 11.5967], [-3.4236, 8.4899, 7.3781], [6.7824, 2.6343, 3.158], [3.3113, 3.2424, 5.1577], [5.6998, 3.2867, 1.0463], [4.4022, 1.3713, 3.1634], [7.9501, 0.6381, 5.271], [5.6234, 0.6468, 1.0774], [6.7933, 2.6457, 9.4867], [3.3725, 3.2913, 11.5876], [5.6843, 3.2813, 7.3752], [4.5314, 1.278, 9.4861], [7.9526, 0.6383, 11.5981], [5.6366, 0.6402, 7.3769], [4.5228, 6.562, 3.1593], [1.1059, 7.1986, 5.2663], [3.4237, 7.1985, 1.0596], [2.2648, 5.0742, 3.163], [5.6721, 4.5583, 5.2788], [3.3687, 4.5275, 1.0811], [4.5265, 6.565, 9.4895], [1.1106, 7.1988, 11.5975], [3.4192, 7.1987, 7.3806], [2.2649, 5.1958, 9.4891], [5.6866, 4.5657, 11.5951], [3.3725, 4.5352, 7.3357], [2.2649, 10.4934, 3.163], [-1.1739, 11.1425, 5.265], [1.1563, 11.1334, 1.0562], [0.0005, 9.1227, 3.1632], [3.4217, 8.4836, 5.2719], [1.1081, 8.4836, 1.0541], [2.2649, 10.491, 9.4891], [-1.1553, 11.134, 11.6023], [1.1591, 11.1294, 7.379], [0.0008, 9.1228, 9.4874], [3.4223, 8.4821, 11.602], [1.1076, 8.482, 7.3762], [11.3366, 2.6342, 3.1682], [7.8947, 3.284, 5.2689], [10.2244, 3.2841, 1.0572], [9.0595, 1.2774, 3.1631], [12.4955, 0.6468, 5.2487], [10.1689, 0.6381, 1.0552], [11.3259, 2.6457, 9.4916], [7.9014, 3.2865, 11.5984], [10.2178, 3.2865, 7.3798], [9.0596, 1.2771, 9.4892], [12.4826, 0.6403, 11.6014], [10.1666, 0.6382, 7.3803], [9.0595, 6.5608, 3.163], [5.6336, 7.2056, 5.2693], [7.956, 7.2079, 1.0561], [6.7965, 5.1931, 3.1693], [10.2119, 4.5642, 5.2714], [7.9072, 4.5643, 1.0547], [9.0596, 6.5701, 9.489], [5.6365, 7.2095, 11.5982], [7.9523, 7.2084, 7.3808], [6.7945, 5.2011, 9.4882], [10.2203, 4.5611, 11.5992], [7.899, 4.5611, 7.379], [6.7917, 10.5131, 3.17], [3.3734, 11.1333, 5.27], [5.7036, 11.1424, 1.061], [4.5292, 9.1226, 3.1628], [7.9458, 8.4857, 5.2728], [5.6359, 8.4876, 1.0583], [6.7943, 10.4914, 9.4908], [3.3707, 11.1294, 11.5993], [5.6851, 11.1339, 7.376], [4.5291, 9.1227, 9.4907], [7.9534, 8.4899, 11.5999], [5.634, 8.4832, 7.3814], [-1.1283, 1.9611, 1.0581], [1.1052, 1.969, 5.3294], [2.2649, -0.0712, 3.163], [-1.1261, 1.9615, 7.3782], [1.1315, 1.9637, 11.5946], [2.265, -0.0006, 9.4891], [-3.3982, 5.8857, 1.0521], [-1.1349, 5.8848, 5.2711], [-0.0541, 3.9493, 3.1714], [-3.3979, 5.8861, 7.3812], [-1.1301, 5.8837, 11.5977], [-0.0001, 3.9241, 9.4966], [-5.6542, 9.8119, 1.0653], [-3.4055, 9.8119, 5.2606], [-2.2644, 7.8456, 3.1639], [-5.6635, 9.806, 7.3807], [-3.396, 9.8061, 11.5973], [-2.2647, 7.8463, 9.4881], [3.4245, 1.969, 0.9966], [5.658, 1.9611, 5.2681], [6.7904, 0.0048, 3.1647], [3.3985, 1.9636, 7.3837], [5.6559, 1.9616, 11.6001], [6.7952, -0.0008, 9.4869], [1.1348, 5.8913, 1.0655], [3.3949, 5.8912, 5.2604], [4.5836, 3.9493, 3.1547], [1.1323, 5.8833, 7.3721], [3.3976, 5.8833, 11.606], [4.53, 3.9241, 9.4816], [-1.1256, 9.8056, 1.0525], [1.1288, 9.8098, 5.2704], [2.2648, 7.8299, 3.163], [-1.1316, 9.8099, 7.376], [1.1316, 9.8079, 11.5979], [2.2649, 7.844, 9.4891], [7.9348, 1.963, 1.0527], [10.1842, 1.9628, 5.2735], [11.3287, 0.0048, 3.1614], [7.9291, 1.9616, 7.3802], [10.1901, 1.9617, 11.5982], [11.3241, -0.0008, 9.4914], [5.6646, 5.8847, 1.0548], [7.9279, 5.8856, 5.2738], [9.0595, 3.9188, 3.163], [5.66, 5.8837, 7.3804], [7.9278, 5.8861, 11.5968], [9.0596, 3.922, 9.4891], [3.4009, 9.8098, 1.0557], [5.6554, 9.8056, 5.2735], [6.7941, 7.8455, 3.162], [3.3982, 9.8078, 7.3803], [5.6615, 9.8099, 11.6021], [6.7946, 7.8462, 9.4899]]}}}], "hops, with energies likewise": [{"hop": 1, "from form": 1, "to form": 1, "moves": ["Si goes 2.33 Å along about ⟨210⟩, from Si's site to Si's site"], "saddle, eV": {"r²SCAN": 0.62, "PBEsol": 0.58, "RPBE": 0.54}, "r²SCAN Vineyard prefactor from form 1, THz": 5.1}, {"hop": 2, "from form": 1, "to form": 1, "moves": ["Si goes 2.19 Å along about ⟨1-12⟩, from Si's site to Si's site"], "saddle, eV": {"r²SCAN": 0.81, "PBEsol": 0.74, "RPBE": 0.69}, "r²SCAN Vineyard prefactor from form 1, THz": 7.2}], "directions": {"in the basal plane": {"the hops in one period of r²SCAN's route, each in some orientation and sense": [1, 1], "limiting hop": {"r²SCAN": 1, "PBEsol": 1, "RPBE": 1}, "migration barrier, eV": {"r²SCAN": 0.62, "PBEsol": 0.58, "RPBE": 0.54, "spread": "0.08 eV, or 13% of their mean size"}, "activation energy, with its formation, eV": {"r²SCAN": 2.78, "PBEsol": 2.8, "RPBE": 2.46, "spread": "0.34 eV, or 13% of their mean size"}, "r²SCAN migration volume": 2.1, "rates": {"r²SCAN unstable mode, i THz": 2.9, "r²SCAN Vineyard prefactor from form 1, in the fixed cell, THz": 5.1, "prefactor with thermal expansion, as used, THz": 12.0, "log10 of the passages over one such saddle each way, per second, over the number of defects in the lowest form": {"100 °C": {"r²SCAN": 4.7, "PBEsol": 5.2, "RPBE": 5.8, "spread": 1.1}, "300 °C": {"r²SCAN": 7.6, "PBEsol": 7.9, "RPBE": 8.3, "spread": 0.7}, "400 °C": {"r²SCAN": 8.4, "PBEsol": 8.7, "RPBE": 9.0, "spread": 0.6}}}, "log10 of the defect's own diffusion coefficient at 300 °C, in cm²/s": {"r²SCAN": -7.9, "PBEsol": -7.6, "RPBE": -7.3}, "limiting saddle, in r²SCAN": {"moving atoms": [{"element": "Si", "off the straight line": 0.22, "neighbours": {"Si": "2 at 2.35", "V": "2 at 2.38, 1 at 2.41, 2 at 2.93"}, "Bader charge": -0.47, "Bader volume": 16.5}], "structure": {"elements, in order": "Si107V54", "positions": [[-1.1379, 3.2723, 5.2684], [1.1937, 3.3346, 1.035], [1.1324, 1.9615, 2.9457], [3.4028, 0.6506, 5.2684], [1.0711, 0.5883, 1.035], [2.2676, 2.6449, 9.4956], [-1.1509, 3.2793, 11.6028], [1.1607, 3.2941, 7.4018], [-0.0028, 1.278, 9.4956], [3.4158, 0.6436, 11.6028], [1.1042, 0.6288, 7.4018], [0.0012, 6.5851, 3.1675], [-3.4246, 7.2048, 5.2715], [-1.1101, 7.2099, 1.0539], [-2.277, 5.1857, 3.1607], [1.1627, 4.5389, 5.2614], [-1.1671, 4.5671, 1.0436], [0.0021, 6.5686, 9.4886], [-3.4224, 7.2059, 11.5975], [-1.1076, 7.2066, 7.3819], [-2.2655, 5.1999, 9.4913], [1.1579, 4.5789, 11.5805], [-1.1607, 4.5594, 7.3786], [-2.2528, 10.5059, 3.1607], [-5.6925, 11.1526, 5.2614], [-3.3627, 11.1245, 1.0436], [-4.531, 9.1065, 3.1675], [-1.1052, 8.4868, 5.2715], [-3.4197, 8.4817, 1.0539], [-2.2642, 10.4917, 9.4913], [-5.6877, 11.1127, 11.5805], [-3.3691, 11.1322, 7.3786], [-4.5319, 9.123, 9.4886], [-1.1074, 8.4857, 11.5976], [-3.4221, 8.485, 7.3819], [6.7873, 2.6415, 3.1639], [3.313, 3.2439, 5.1602], [5.6893, 3.2823, 1.0545], [4.4336, 1.3577, 3.1749], [7.953, 0.6382, 5.2738], [5.6165, 0.6486, 1.0763], [6.7928, 2.6462, 9.4923], [3.3718, 3.29, 11.6041], [5.6855, 3.2816, 7.3817], [4.5301, 1.2777, 9.4931], [7.9515, 0.6389, 11.6019], [5.636, 0.6398, 7.3828], [4.5312, 6.5683, 3.1638], [1.1095, 7.2037, 5.2721], [3.4243, 7.2014, 1.0623], [2.2713, 5.1302, 3.1762], [5.6802, 4.5593, 5.2855], [3.3756, 4.5369, 1.093], [4.5294, 6.5677, 9.4943], [1.1085, 7.2099, 11.6003], [3.4222, 7.2016, 7.3843], [2.2793, 5.2021, 9.4745], [5.6876, 4.5615, 11.6005], [3.3791, 4.5347, 7.3373], [2.2612, 10.4976, 3.1733], [-1.1643, 11.1379, 5.273], [1.153, 11.1334, 1.0602], [0.0016, 9.1317, 3.1673], [3.422, 8.4834, 5.2757], [1.106, 8.4889, 1.0598], [2.2649, 10.4917, 9.4923], [-1.1585, 11.136, 11.605], [1.1597, 11.1308, 7.3831], [0.0008, 9.1241, 9.4907], [3.4226, 8.4829, 11.604], [1.1075, 8.4826, 7.3819], [11.4206, 2.5653, 3.1749], [7.9012, 3.2847, 5.2738], [10.2377, 3.2743, 1.0763], [9.0669, 1.2814, 3.1639], [12.5412, 0.679, 5.1603], [10.1649, 0.6406, 1.0545], [11.3241, 2.6452, 9.4931], [7.9027, 3.284, 11.6019], [10.2182, 3.2831, 7.3828], [9.0614, 1.2767, 9.4923], [12.4823, 0.6329, 11.6041], [10.1686, 0.6414, 7.3817], [9.0579, 6.5599, 3.1673], [5.6375, 7.2082, 5.2757], [7.9535, 7.2028, 1.0598], [6.7983, 5.194, 3.1733], [10.2238, 4.5537, 5.273], [7.9065, 4.5582, 1.0602], [9.0588, 6.5675, 9.4906], [5.6369, 7.2087, 11.604], [7.952, 7.209, 7.3819], [6.7946, 5.1999, 9.4922], [10.218, 4.5556, 11.605], [7.8999, 4.5608, 7.3831], [6.7882, 10.5613, 3.1762], [3.3794, 11.1323, 5.2855], [5.6839, 11.1547, 1.093], [4.5283, 9.1233, 3.1638], [7.95, 8.4878, 5.2722], [5.6352, 8.4902, 1.0623], [6.7802, 10.4895, 9.4746], [3.372, 11.1301, 11.6005], [5.6805, 11.1569, 7.3373], [4.5301, 9.1238, 9.4943], [7.9511, 8.4817, 11.6003], [5.6373, 8.49, 7.3843], [-1.1033, 1.9618, 1.0483], [1.1324, 1.9615, 5.3598], [2.3153, -0.0963, 3.161], [-1.1296, 1.96, 7.3851], [1.1324, 1.9614, 11.5948], [2.2682, -0.0027, 9.4908], [-3.405, 5.8856, 1.054], [-1.133, 5.8869, 5.2719], [-0.0505, 4.0192, 3.161], [-3.3992, 5.8832, 7.3817], [-1.1319, 5.8869, 11.5965], [-0.0034, 3.9256, 9.4908], [-5.6598, 9.8051, 1.0676], [-3.3968, 9.8047, 5.2719], [-2.2649, 7.8458, 3.166], [-5.6619, 9.8061, 7.3764], [-3.3978, 9.8048, 11.5965], [-2.2649, 7.8458, 9.4903], [3.3681, 1.9611, 1.0483], [5.6622, 1.9617, 5.2749], [6.7875, 0.01, 3.1665], [3.3945, 1.9629, 7.385], [5.6586, 1.961, 11.6037], [6.7953, 0.0008, 9.4918], [1.13, 5.8865, 1.0676], [3.4031, 5.8928, 5.2671], [4.5872, 3.9576, 3.1672], [1.1321, 5.8855, 7.3764], [3.3978, 5.8813, 11.6089], [4.5291, 3.9241, 9.4876], [-1.1248, 9.806, 1.054], [1.1255, 9.8087, 5.2784], [2.2651, 7.8338, 3.1648], [-1.1306, 9.8084, 7.3817], [1.1308, 9.8091, 11.6006], [2.266, 7.8467, 9.4914], [7.9271, 1.9615, 1.0565], [10.1919, 1.9612, 5.2749], [11.2669, -0.0347, 3.1672], [7.9271, 1.9615, 7.3845], [10.1956, 1.9619, 11.6037], [11.325, -0.0012, 9.4876], [5.6623, 5.8812, 1.058], [7.934, 5.8829, 5.2784], [9.0667, 3.9129, 3.1665], [5.661, 5.8842, 7.3851], [7.9287, 5.8825, 11.6006], [9.0589, 3.9221, 9.4918], [3.3973, 9.8104, 1.058], [5.6564, 9.7988, 5.2671], [6.7944, 7.8578, 3.1648], [3.3985, 9.8074, 7.3851], [5.6617, 9.8103, 11.6089], [6.7935, 7.8449, 9.4914]]}}}, "along c": {"the hops in one period of r²SCAN's route, each in some orientation and sense": [2, 1, 2, 2], "limiting hop": {"r²SCAN": 2, "PBEsol": 2, "RPBE": 2}, "migration barrier, eV": {"r²SCAN": 0.81, "PBEsol": 0.74, "RPBE": 0.69, "spread": "0.12 eV, or 16% of their mean size"}, "activation energy, with its formation, eV": {"r²SCAN": 2.97, "PBEsol": 2.96, "RPBE": 2.61, "spread": "0.36 eV, or 13% of their mean size"}, "r²SCAN migration volume": 1.6, "rates": {"r²SCAN unstable mode, i THz": 4.7, "r²SCAN Vineyard prefactor from form 1, in the fixed cell, THz": 7.2, "prefactor with thermal expansion, as used, THz": 13.0, "log10 of the passages over one such saddle each way, per second, over the number of defects in the lowest form": {"100 °C": {"r²SCAN": 2.2, "PBEsol": 3.1, "RPBE": 3.8, "spread": 1.6}, "300 °C": {"r²SCAN": 6.0, "PBEsol": 6.6, "RPBE": 7.1, "spread": 1.1}, "400 °C": {"r²SCAN": 7.0, "PBEsol": 7.6, "RPBE": 8.0, "spread": 1.0}}}, "log10 of the defect's own diffusion coefficient at 300 °C, in cm²/s": {"r²SCAN": -9.4, "PBEsol": -8.8, "RPBE": -8.3}, "limiting saddle, in r²SCAN": {"moving atoms": [{"element": "Si", "off the straight line": 0.04, "neighbours": {"V": "2 at 2.32", "Si": "2 at 2.49, 2 at 2.59"}, "Bader charge": -0.2, "Bader volume": 15.7}], "structure": {"elements, in order": "Si107V54", "positions": [[-1.1805, 3.2857, 5.296], [1.7272, 2.9915, 2.1089], [0.0497, 1.3294, 3.1773], [3.3821, 0.681, 5.2435], [1.1265, 0.7078, 1.0401], [2.2687, 2.644, 9.4803], [-1.1012, 3.2694, 11.6259], [1.1554, 3.2867, 7.3891], [-0.0031, 1.2795, 9.4871], [3.4357, 0.6206, 11.5736], [1.1096, 0.6371, 7.3823], [-0.0046, 6.5745, 3.1726], [-3.4305, 7.2097, 5.2704], [-1.1047, 7.1922, 1.0609], [-2.2729, 5.2001, 3.1506], [1.1601, 4.5485, 5.2762], [-1.0634, 4.5153, 1.0625], [0.0005, 6.5658, 9.4947], [-3.4201, 7.2029, 11.5977], [-1.1058, 7.213, 7.3829], [-2.2632, 5.2039, 9.4939], [1.1566, 4.4982, 11.6857], [-1.1585, 4.5696, 7.3887], [-2.2675, 10.5089, 3.153], [-5.6968, 11.1375, 5.2699], [-3.3709, 11.1318, 1.0438], [-4.5326, 9.1167, 3.16], [-1.1096, 8.4905, 5.2695], [-3.4168, 8.4818, 1.0526], [-2.2628, 10.4923, 9.4848], [-5.6837, 11.1311, 11.6017], [-3.3695, 11.1429, 7.365], [-4.5297, 9.1244, 9.4862], [-1.0996, 8.4758, 11.599], [-3.4232, 8.4921, 7.3773], [6.781, 2.6393, 3.1564], [3.3173, 3.2507, 5.1839], [5.6959, 3.2833, 1.0447], [4.442, 1.3367, 3.1549], [7.9479, 0.6395, 5.2717], [5.6399, 0.6317, 1.0668], [6.7996, 2.6488, 9.4866], [3.3591, 3.2789, 11.5933], [5.6859, 3.2833, 7.3747], [4.5368, 1.2815, 9.4807], [7.959, 0.634, 11.599], [5.6383, 0.6419, 7.3756], [4.5271, 6.5663, 3.1593], [1.1035, 7.208, 5.2742], [3.4231, 7.2038, 1.058], [2.2539, 5.1712, 3.183], [5.6667, 4.5585, 5.2717], [3.3515, 4.5376, 1.0343], [4.5266, 6.562, 9.4863], [1.1145, 7.1868, 11.5977], [3.4197, 7.2011, 7.3831], [2.2499, 5.1907, 9.5168], [5.6906, 4.5597, 11.5953], [3.3703, 4.5439, 7.3526], [2.2633, 10.4938, 3.163], [-1.1781, 11.1431, 5.2648], [1.1564, 11.1256, 1.0562], [-0.0026, 9.128, 3.1631], [3.4228, 8.4853, 5.2736], [1.1027, 8.4758, 1.0515], [2.2668, 10.4924, 9.4901], [-1.1485, 11.1235, 11.5982], [1.1594, 11.1316, 7.3797], [0.001, 9.1233, 9.4894], [3.4241, 8.4827, 11.5998], [1.1074, 8.4864, 7.3807], [11.3258, 2.6466, 3.1736], [7.8901, 3.2856, 5.2705], [10.2348, 3.2908, 1.0643], [9.0539, 1.2819, 3.1647], [12.4817, 0.6433, 5.2678], [10.1617, 0.6331, 1.0573], [11.3348, 2.6535, 9.5046], [7.9077, 3.2843, 11.6], [10.218, 3.2865, 7.3847], [9.0661, 1.2815, 9.4921], [12.4938, 0.6352, 11.5995], [10.1668, 0.6394, 7.3832], [9.0569, 6.5642, 3.1611], [5.6342, 7.2067, 5.2696], [7.9564, 7.2069, 1.0543], [6.7889, 5.1929, 3.1658], [10.2075, 4.5671, 5.2713], [7.9064, 4.5618, 1.0542], [9.0605, 6.5699, 9.4897], [5.6371, 7.2069, 11.5958], [7.9533, 7.2093, 7.3793], [6.7958, 5.2023, 9.4888], [10.2394, 4.5513, 11.6046], [7.9005, 4.5625, 7.38], [6.7909, 10.501, 3.1635], [3.3702, 11.1338, 5.2712], [5.6988, 11.1316, 1.0539], [4.5299, 9.1229, 3.1622], [7.9457, 8.4865, 5.2702], [5.6357, 8.4845, 1.0551], [6.7958, 10.4884, 9.4887], [3.3767, 11.1245, 11.5993], [5.6854, 11.1296, 7.3808], [4.5293, 9.1211, 9.4891], [7.9571, 8.4855, 11.5982], [5.6345, 8.4831, 7.3803], [-1.1678, 1.9303, 1.0625], [1.1058, 1.975, 5.3116], [2.2555, -0.0463, 3.1549], [-1.1271, 1.9621, 7.3819], [1.1576, 1.945, 11.5576], [2.2628, 0.005, 9.4876], [-3.3926, 5.8826, 1.0512], [-1.1406, 5.8881, 5.2768], [-0.0558, 3.9682, 3.2363], [-3.398, 5.8869, 7.3825], [-1.1269, 5.8781, 11.6038], [-0.0003, 3.9274, 9.4878], [-5.655, 9.8149, 1.0595], [-3.4075, 9.8138, 5.2598], [-2.269, 7.8502, 3.1659], [-5.6634, 9.8077, 7.3771], [-3.3899, 9.7968, 11.5942], [-2.2658, 7.8487, 9.4886], [3.4644, 1.9358, 0.9812], [5.6541, 1.9631, 5.2656], [6.7908, 0.0032, 3.1661], [3.4014, 1.9634, 7.3816], [5.6696, 1.9562, 11.5926], [6.7972, 0.0007, 9.4869], [1.1353, 5.9134, 1.0661], [3.3957, 5.8928, 5.266], [4.5534, 3.9399, 3.1513], [1.1324, 5.8868, 7.3841], [3.4055, 5.8871, 11.6034], [4.5319, 3.9241, 9.4854], [-1.1286, 9.8017, 1.0511], [1.1285, 9.8108, 5.2717], [2.2637, 7.8403, 3.1651], [-1.1321, 9.812, 7.3763], [1.1356, 9.8052, 11.5975], [2.2652, 7.844, 9.4899], [7.933, 1.9601, 1.0514], [10.1792, 1.9626, 5.2753], [11.3275, 0.0101, 3.1579], [7.9301, 1.9621, 7.3808], [10.2028, 1.956, 11.6096], [11.3254, -0.0008, 9.4924], [5.6581, 5.8806, 1.0522], [7.9237, 5.886, 5.272], [9.0528, 3.9235, 3.1663], [5.6606, 5.8837, 7.3795], [7.9322, 5.8827, 11.5977], [9.0635, 3.9256, 9.4932], [3.3976, 9.8055, 1.0568], [5.6564, 9.8079, 5.273], [6.793, 7.8451, 3.1605], [3.3975, 9.8083, 7.3812], [5.6657, 9.8025, 11.5964], [6.7955, 7.8465, 9.4882]]}}}}, "for reference, copper's vacancy, calculated alike": {"migration barrier, eV": {"r²SCAN": 0.81, "PBEsol": 0.82, "RPBE": 0.69}, "activation energy, with its formation, eV": {"r²SCAN": 1.96, "PBEsol": 2.07, "RPBE": 1.68}}, "run_times": ["r²SCAN relaxation of the crystal, and its stresses in each functional, in our DFT code (9 atoms): 49 s on 16 vCPUs (AMD EPYC).", "r²SCAN relaxation in our DFT code (162 atoms): 15 s on 16 vCPUs (AMD EPYC).", "r²SCAN single point, with a search for lower electronic states, in our DFT code, 2 runs (161 to 162 atoms): 35 to 78 s each on one H200.", "PBEsol single point, with a search for lower electronic states, in our DFT code, 4 runs (161 to 162 atoms): 19 to 25 s each on one H200.", "RPBE single point, with a search for lower electronic states, in our DFT code, 4 runs (161 to 162 atoms): 21 to 26 s each on one H200.", "r²SCAN vibrations in our DFT code, 5 runs (161 to 162 atoms): 15 to 660 s each on one H200.", "search for forms and paths on a learned potential (161 atoms): 552 s on 16 vCPUs (AMD EPYC).", "r²SCAN single points on proposed structures in our DFT code (161 atoms): 15 s on one H100.", "r²SCAN relaxation in our DFT code (161 atoms): 11 s on one H200.", "r²SCAN climbing-image elastic band in our DFT code, 2 runs (161 atoms): 20 to 26 s each on one H200.", "r²SCAN single point, with a search for lower electronic states, in our DFT code, 2 runs (161 atoms): 34 to 38 s each on one H100."]}